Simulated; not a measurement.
{"formula": "Sr5P4", "space_group": "Cmce", "property": "infrared spectrum", "method": {"name": "r²SCAN+rVV10, from the harmonic vibrations at Γ and the Born charges, with the response to a field in r²SCAN", "program": "dft", "known_error": "In our tests of r²SCAN on 200 measured infrared and Raman lines of 41 crystals, half of the frequencies were within 1.6% and nine in ten within 7%, soft ones worst, but no intensity was compared with a measurement."}, "notes": ["By symmetry, the optical modes are 6Ag + 6B1g + 6B2g + 6B3g, seen in Raman spectra alone; 8B1u + 8B2u + 5B3u, seen in infrared spectra alone; and 6Au, seen in neither.", "Only a few kinds of bond are examined in naming a mode's motion, so it may also stretch others.", "The lines are at their harmonic, transverse frequencies. Stability away from Γ wasn't calculated. Intensities are areas, averaged over directions and for a mole of the formula as it's written. A relative one has the largest as 100, and is null where symmetry forbids the line. Brackets give the direction of the field that is absorbed. Only the main shares of the kinetic energy are given."], "caution": "The crystal's structure or ground state is in some doubt; see the notes after the results.", "values": {"infrared_active_lines": 21, "strongest_line_cm-1": 180, "its_intensity_km_per_mol": 1086, "total_intensity_km_per_mol": 3953, "highest_polar_longitudinal_frequency_cm-1": 280, "lines": [{"frequency_cm-1": 53, "symmetry": "B1u (∥ c)", "relative_intensity": 5, "raman_active": false, "kinetic_energy": "Sr 83%, P 17%"}, {"frequency_cm-1": 59, "symmetry": "B1g", "relative_intensity": null, "raman_active": true, "kinetic_energy": "Sr 92%"}, {"frequency_cm-1": 67, "symmetry": "B2u (∥ b)", "relative_intensity": 3, "raman_active": false, "kinetic_energy": "Sr 92%"}, {"frequency_cm-1": 72, "symmetry": "B1u (∥ c)", "relative_intensity": 0, "raman_active": false, "kinetic_energy": "Sr 93%"}, {"frequency_cm-1": 79, "symmetry": "B2g", "relative_intensity": null, "raman_active": true, "kinetic_energy": "Sr 99%"}, {"frequency_cm-1": 92, "symmetry": "B3u (∥ a)", "relative_intensity": 2, "raman_active": false, "kinetic_energy": "Sr 95%"}, {"frequency_cm-1": 96, "symmetry": "B1g", "relative_intensity": null, "raman_active": true, "kinetic_energy": "Sr 98%"}, {"frequency_cm-1": 96, "symmetry": "Au", "relative_intensity": null, "raman_active": false, "kinetic_energy": "Sr 86%"}, {"frequency_cm-1": 98, "symmetry": "B3g", "relative_intensity": null, "raman_active": true, "kinetic_energy": "Sr 95%"}, {"frequency_cm-1": 99, "symmetry": "Au", "relative_intensity": null, "raman_active": false, "kinetic_energy": "Sr 97%"}, {"frequency_cm-1": 100, "symmetry": "Ag", "relative_intensity": null, "raman_active": true, "kinetic_energy": "Sr 97%"}, {"frequency_cm-1": 103, "symmetry": "B2u (∥ b)", "relative_intensity": 0, "raman_active": false, "kinetic_energy": "Sr 96%"}, {"frequency_cm-1": 111, "symmetry": "B1u (∥ c)", "relative_intensity": 0, "raman_active": false, "kinetic_energy": "Sr 89%"}, {"frequency_cm-1": 112, "symmetry": "B3u (∥ a)", "relative_intensity": 0, "raman_active": false, "kinetic_energy": "Sr 100%"}, {"frequency_cm-1": 118, "symmetry": "B2g", "relative_intensity": null, "raman_active": true, "kinetic_energy": "Sr 90%"}, {"frequency_cm-1": 118, "symmetry": "B1g", "relative_intensity": null, "raman_active": true, "kinetic_energy": "Sr 91%"}, {"frequency_cm-1": 119, "symmetry": "Ag", "relative_intensity": null, "raman_active": true, "kinetic_energy": "Sr 100%"}, {"frequency_cm-1": 130, "symmetry": "B2u (∥ b)", "relative_intensity": 10, "raman_active": false, "kinetic_energy": "Sr 92%"}, {"frequency_cm-1": 130, "symmetry": "B1u (∥ c)", "relative_intensity": 20, "raman_active": false, "kinetic_energy": "Sr 69%, P 31%"}, {"frequency_cm-1": 133, "symmetry": "Au", "relative_intensity": null, "raman_active": false, "kinetic_energy": "Sr 87%"}, {"frequency_cm-1": 134, "symmetry": "B2u (∥ b)", "relative_intensity": 0, "raman_active": false, "kinetic_energy": "Sr 74%, P 26%"}, {"frequency_cm-1": 135, "symmetry": "B2g", "relative_intensity": null, "raman_active": true, "kinetic_energy": "Sr 97%"}, {"frequency_cm-1": 137, "symmetry": "B3g", "relative_intensity": null, "raman_active": true, "kinetic_energy": "Sr 99%"}, {"frequency_cm-1": 137, "symmetry": "B2u (∥ b)", "relative_intensity": 13, "raman_active": false, "kinetic_energy": "P 75%, Sr 25%", "motion": "shifts P₂ groups"}, {"frequency_cm-1": 138, "symmetry": "B3u (∥ a)", "relative_intensity": 0, "raman_active": false, "kinetic_energy": "Sr 99%"}, {"frequency_cm-1": 141, "symmetry": "B1u (∥ c)", "relative_intensity": 7, "raman_active": false, "kinetic_energy": "P 55%, Sr 45%"}, {"frequency_cm-1": 154, "symmetry": "B3g", "relative_intensity": null, "raman_active": true, "kinetic_energy": "Sr 71%, P 29%"}, {"frequency_cm-1": 157, "symmetry": "Ag", "relative_intensity": null, "raman_active": true, "kinetic_energy": "Sr 97%"}, {"frequency_cm-1": 163, "symmetry": "Au", "relative_intensity": null, "raman_active": false, "kinetic_energy": "Sr 87%"}, {"frequency_cm-1": 168, "symmetry": "B3g", "relative_intensity": null, "raman_active": true, "kinetic_energy": "P 68%, Sr 32%", "motion": "turns P₂ groups"}, {"frequency_cm-1": 178, "symmetry": "B1g", "relative_intensity": null, "raman_active": true, "kinetic_energy": "P 98%", "motion": "turns P₂ groups"}, {"frequency_cm-1": 180, "symmetry": "B3u (∥ a)", "relative_intensity": 100, "raman_active": false, "kinetic_energy": "P 76%, Sr 24%", "motion": "shifts P₂ groups"}, {"frequency_cm-1": 180, "symmetry": "B2g", "relative_intensity": null, "raman_active": true, "kinetic_energy": "P 98%", "motion": "turns P₂ groups"}, {"frequency_cm-1": 186, "symmetry": "B1u (∥ c)", "relative_intensity": 38, "raman_active": false, "kinetic_energy": "P 88%", "motion": "shifts P₂ groups"}, {"frequency_cm-1": 188, "symmetry": "Au", "relative_intensity": null, "raman_active": false, "kinetic_energy": "P 73%, Sr 27%", "motion": "shifts P₂ groups"}, {"frequency_cm-1": 189, "symmetry": "B2u (∥ b)", "relative_intensity": 25, "raman_active": false, "kinetic_energy": "P 76%, Sr 24%", "motion": "shifts P₂ groups"}, {"frequency_cm-1": 189, "symmetry": "Ag", "relative_intensity": null, "raman_active": true, "kinetic_energy": "P 100%", "motion": "turns P₂ groups"}, {"frequency_cm-1": 201, "symmetry": "B1g", "relative_intensity": null, "raman_active": true, "kinetic_energy": "P 93%"}, {"frequency_cm-1": 204, "symmetry": "B1u (∥ c)", "relative_intensity": 38, "raman_active": false, "kinetic_energy": "P 73%, Sr 27%"}, {"frequency_cm-1": 218, "symmetry": "Au", "relative_intensity": null, "raman_active": false, "kinetic_energy": "P 84%, Sr 16%"}, {"frequency_cm-1": 221, "symmetry": "B1u (∥ c)", "relative_intensity": 11, "raman_active": false, "kinetic_energy": "P 96%"}, {"frequency_cm-1": 223, "symmetry": "B2u (∥ b)", "relative_intensity": 63, "raman_active": false, "kinetic_energy": "P 81%, Sr 19%"}, {"frequency_cm-1": 224, "symmetry": "B3g", "relative_intensity": null, "raman_active": true, "kinetic_energy": "P 97%"}, {"frequency_cm-1": 229, "symmetry": "Ag", "relative_intensity": null, "raman_active": true, "kinetic_energy": "P 95%"}, {"frequency_cm-1": 231, "symmetry": "B3u (∥ a)", "relative_intensity": 26, "raman_active": false, "kinetic_energy": "P 96%"}, {"frequency_cm-1": 231, "symmetry": "B2g", "relative_intensity": null, "raman_active": true, "kinetic_energy": "P 90%"}, {"frequency_cm-1": 243, "symmetry": "B1g", "relative_intensity": null, "raman_active": true, "kinetic_energy": "P 91%"}, {"frequency_cm-1": 249, "symmetry": "B2u (∥ b)", "relative_intensity": 0, "raman_active": false, "kinetic_energy": "P 99%"}, {"frequency_cm-1": 259, "symmetry": "B2g", "relative_intensity": null, "raman_active": true, "kinetic_energy": "P 99%"}, {"frequency_cm-1": 374, "symmetry": "Ag", "relative_intensity": null, "raman_active": true, "kinetic_energy": "P 100%", "motion": "stretches P–P"}, {"frequency_cm-1": 376, "symmetry": "B3g", "relative_intensity": null, "raman_active": true, "kinetic_energy": "P 100%", "motion": "stretches P–P"}]}, "structure": {"cell": {"a": 15.729, "b": 7.918, "c": 7.963}, "sites": [["Sr", "4a", 0, 0, 0], ["Sr", "16g", 0.147, 0.1686, 0.3365], ["P", "8d", 0.1963, 0, 0], ["P", "8f", 0, 0.103, 0.6025]], "relaxed_in": "r²SCAN+rVV10", "starting_structure": "a guess, made by putting other elements into another crystal's structure, and relaxing or resizing it with learned potentials"}, "ground_state": {"method": "r²SCAN+rVV10", "program": "dft", "energy_above_hull_meV_per_atom": 0, "magnetic_order": "none"}, "notes_on_the_results": {"notes": ["The Born charges, as means over directions and each element's atoms, are 2.25 for Sr and −2.82 for P. A line's dipole needn't follow from the mean Born charges, since their principal values run from −3.46 to −2.26 for P.", "The remaining notes are on the crystal's structure and ground state.", "At its size, the gap in r²SCAN+rVV10 is typically 20 to 40% too narrow, by our tests, and can be under half the real one."]}, "run_times": {"this_property": ["r²SCAN+rVV10 finite-difference Γ-point phonons with their ground state (18 atoms, 48 k-points): 2.3 min on 16 vCPUs (Intel Xeon).", "r²SCAN DFPT permittivity and Born charges with their ground state (18 atoms, 48 k-points, further k-points of its own for the field's response): 50 s on 16 vCPUs (AMD EPYC).", "Together these used 51 vCPU-minutes."]}}